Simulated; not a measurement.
{"property": "nucleation of a metal on a surface: a small cluster, flat against heaped", "metal": "Pd", "atoms": 4, "substrate": "W(110), with half a layer of O in threefold hollows (2×1)", "series": ["Pd clusters on W(110), with half a layer of O in threefold hollows (2×1), by the number of atoms", "Clusters of 4 atoms on W(110), with half a layer of O in threefold hollows (2×1), by the metal", "Clusters of 4 Pd atoms, by the substrate"], "slab": "The slab was cut from the bulk crystal, with 4 atomic layers. The lowest 2 are held at the bulk's places. Its cell has 72 atoms.", "method": "Plane-wave PAW DFT, with a dipole correction, a 3×3 k-mesh and 0.15 eV of Gaussian smearing, from which the energies are extrapolated to none. r²SCAN+rVV10 (cutoff 570 eV) chose the structures. RPBE (510 eV) and PBEsol (510 eV) relaxed those again wherever they give a value, with no wider search. All are on r²SCAN+rVV10's lattice. In the DFT code each final energy had a search for lower electronic states with collinear spins, which doesn't try every magnetic order. There is no spin–orbit, zero-point or thermal term, and no vibrations were calculated. The free atom is in each method's lowest state, which needn't be the real atom's.", "search": "The learned potentials PET-MAD-S v1.6.0 and PET-OMat-S v1.0.0 (with D3) and a third one relaxed 470 random, grown and altered starts, and any that split or came within 4.3 Å of its periodic image was dropped. r²SCAN+rVV10 at 450 eV on a 2×2 k-mesh shifted off Γ began to relax 21 of their low structures, and went on with 9, of which 4 had the full settings. A potential also chose some of the relaxations' steps, but every structure here ends on DFT's own forces (at most 0.06 eV/Å, or 0.08 in the other relaxed methods).", "definitions": "A cluster is heaped if an atom sits on top of others, or stands over 1.2 Å above one and clearly further from the slab, so an upright one counts. Any other is called flat, and can be tilted, puckered or even three-dimensional. Either may be a saddle. One under which a bond of the slab has parted counts apart, as reacted. Reactions, alloying and defects weren't searched for. But for their difference, the energies are of the lower of flat and heaped, and a positive binding is a gain.", "known_errors": "This method missed our own marks against measurements. In r²SCAN+rVV10, dimers' binding on metals had a median error of 47% (0.09 eV; always guessing the measured median gives 34%), too strong in 6 of 14, with the right sign in 10 of 11 changes over 0.1 eV. Lone atoms' binding, nearly all on metals, had a median error of 26% (0.53 eV; always guessing the measured median gives 15%), too strong in 21 of 26, with the right sign in 48 of 62 changes over 0.1 eV. Whether the flat cluster of six is the lower gave the observed wetting in 50 of 59 pairs, and wrongly said 'wets' in 9 and 'does not wet' in 0, while guessing that metals alone are wetted gets 50. No nitride, silica or passivated face was among these. A search of twice the effort from another seed, on 25 random pairs of this sort, ended over 0.1 eV lower for 8 of 129 structures and as much higher for 1 (by at most 1.2 eV, or 11% of that one's binding against free atoms). It found 6 forms that the first hadn't, and missed 3. With a denser mesh (and a metal one layer thicker) or a wider sheet, the binding per atom of 12 clusters of four against free atoms moved by at most 0.09 eV (2%). Heaped less flat moved by at most 0.11 eV (10% of its mean size), but for one case whose new search missed the lowest heap, by 2.0 eV.", "doubts": ["Bulk Pd is magnetic in r²SCAN+rVV10 and RPBE, which the real metal isn't.", "Some of these results are doubtful; see the notes after them."], "energies_eV": {"heaped less flat, for the whole cluster (positive if flat is lower)": {"r²SCAN+rVV10": 1.63, "RPBE": 1.13, "PBEsol": 1.56}, "binding per atom, against lone adatoms": {"r²SCAN+rVV10": -0.27, "RPBE": -0.35, "PBEsol": -0.25}, "binding of the last atom, against a lone adatom": {"r²SCAN+rVV10": -1.49, "RPBE": -1.66, "PBEsol": -1.45}, "energy per atom over the bulk metal": {"r²SCAN+rVV10": 0.49, "RPBE": 0.38, "PBEsol": 0.5}, "binding per atom, against free atoms": {"r²SCAN+rVV10": 3.95, "RPBE": 2.72, "PBEsol": 3.95}, "binding against two clusters, of 2 and 2 atoms": {"r²SCAN+rVV10": -1.36, "RPBE": -1.57, "PBEsol": -1.33}}, "agreement_on_the_sign": {"heaped less flat, for the whole cluster (positive if flat is lower)": "all 3 methods agree", "binding per atom, against lone adatoms": "all 3 methods agree"}, "reacted_over_the_lowest_intact_in_r²SCAN+rVV10_eV": -1.65, "structures_in_r²SCAN+rVV10": {"surface_cell_ang": [[10.95, 0.0], [-3.65, 10.32]], "flat": {"shape": "planar", "raised_atoms": 0, "distances_between_neighbours_ang": [2.45, 2.72, 2.75, 3.11, 3.33], "each_atom's_nearest_in_the_slab_ang": ["O 2.21", "O 2.15", "W 2.52, W 2.65, O 2.77, W 2.82", "W 2.54, W 2.67, W 2.71, O 2.86"], "heights_over_the_clean_slab's_highest_atom_but_H_ang": [1.24, 1.27, 0.85, 0.86], "largest_move_of_a_slab_atom_but_H_ang": 0.34, "bader_charge_e": -0.69, "atoms'_Hirshfeld_moments_muB": [0.0, 0.0, 0.0, 0.0], "moment_of_the_cell_muB": 0.0, "work_function_eV": 4.48, "binding_within_the_cluster_lifted_off_and_frozen_eV": 5.21, "binding_of_that_frozen_cluster_to_the_slab_eV": 10.59, "distance_to_its_periodic_image_ang": 5.6, "atoms_from_its_middle_ang": ["Pd 1.31 0.11 0.18", "Pd -1.13 -0.12 0.22", "Pd 0.76 -2.55 -0.21", "Pd -0.93 2.56 -0.20"], "nearest_slab_atoms_ang": ["O -2.86 -0.55 -1.00", "O 3.15 -0.29 -0.97", "W 1.46 -1.15 -2.17", "W -0.38 3.99 -2.22", "O 2.10 2.27 -1.00", "W -0.33 -4.00 -2.15", "W -1.20 -1.41 -2.11", "W -2.13 1.15 -2.11", "W 0.54 1.31 -2.09", "O -1.83 -3.11 -1.02", "W 2.33 -3.83 -2.16", "O -3.62 2.09 -1.03", "W -3.00 3.77 -2.15", "O 1.10 4.80 -1.03", "O 3.79 -2.97 -1.04"]}, "heaped": {"shape": "three-dimensional", "raised_atoms": 1, "distances_between_neighbours_ang": [2.52, 2.55, 2.57, 2.59, 2.69], "each_atom's_nearest_in_the_slab_ang": ["O 3.41", "O 2.10", "O 2.17", "W 2.47, W 2.69, W 2.80, O 2.81"], "heights_over_the_clean_slab's_highest_atom_but_H_ang": [2.78, 1.4, 1.13, 0.85], "largest_move_of_a_slab_atom_but_H_ang": 0.25, "bader_charge_e": -0.4, "atoms'_Hirshfeld_moments_muB": [0.0, 0.0, 0.0, 0.0], "moment_of_the_cell_muB": 0.0, "work_function_eV": 4.62, "binding_within_the_cluster_lifted_off_and_frozen_eV": 7.07, "binding_of_that_frozen_cluster_to_the_slab_eV": 7.1, "distance_to_its_periodic_image_ang": 7.5, "atoms_from_its_middle_ang": ["Pd 0.48 0.51 1.24", "Pd -1.10 -0.94 -0.14", "Pd 1.39 -1.26 -0.41", "Pd -0.76 1.68 -0.69"], "nearest_slab_atoms_ang": ["O -2.54 -1.62 -1.50", "O 3.26 -1.42 -1.49", "W -0.07 2.91 -2.72", "W 1.70 -2.31 -2.70", "W 0.80 0.28 -2.54", "W -1.86 0.13 -2.59", "O -3.36 1.05 -1.52", "O 2.39 1.21 -1.50", "W -0.94 -2.43 -2.62", "W -2.71 2.73 -2.65", "O 1.40 3.77 -1.53"]}, "reacted": {"shape": "planar", "distances_between_neighbours_ang": [2.75, 2.79, 2.79, 2.95], "each_atom's_nearest_in_the_slab_ang": ["W 2.56, W 2.67, W 2.68, O 2.80", "W 2.58, W 2.64, O 2.72, W 2.75", "W 2.59, W 2.67, W 2.75, O 2.97", "W 2.60, W 2.65, W 2.65, O 2.92, O 2.97"], "heights_over_the_clean_slab's_highest_atom_but_H_ang": [0.84, 0.87, 0.95, 0.87], "slab_bonds_parted": {"O–W": 2}, "largest_move_of_a_slab_atom_but_H_ang": 2.83, "bader_charge_e": -1.25, "atoms'_Hirshfeld_moments_muB": [0.0, 0.0, 0.0, 0.0], "moment_of_the_cell_muB": 0.0, "work_function_eV": 4.39, "distance_to_its_periodic_image_ang": 5.4, "atoms_from_its_middle_ang": ["Pd 1.29 1.86 -0.04", "Pd -1.45 1.97 -0.02", "Pd -0.35 -0.59 0.07", "Pd 0.51 -3.24 -0.01"], "nearest_slab_atoms_ang": ["W 0.04 0.86 -2.04", "W -0.83 3.48 -2.01", "W 0.98 -1.63 -2.00", "W -2.63 0.72 -2.02", "W -0.79 -4.44 -1.98", "W 1.89 -4.29 -2.02", "W 2.84 0.86 -1.97", "W 1.93 3.47 -2.09", "O -4.01 1.65 -0.87", "W -1.69 -1.85 -1.98", "O 0.63 4.45 -0.87", "O -2.28 -3.52 -0.85", "O 3.35 -3.40 -0.88", "O -3.16 -0.95 -0.85", "O 2.53 -0.82 -0.83", "O 4.30 1.76 -0.84", "W -3.49 3.34 -1.99"]}}, "lone_adatom": {"binding_against_the_free_atom_eV": {"r²SCAN+rVV10": 4.22, "RPBE": 3.07, "PBEsol": 4.2}, "in_r²SCAN+rVV10": {"each_atom's_nearest_in_the_slab_ang": ["W 2.56, W 2.63, W 2.68, O 2.86"], "heights_over_the_clean_slab's_highest_atom_but_H_ang": [0.83], "largest_move_of_a_slab_atom_but_H_ang": 0.1, "bader_charge_e": -0.29, "atoms'_Hirshfeld_moments_muB": [0.0], "moment_of_the_cell_muB": 0.0, "work_function_eV": 4.75}}, "free_atom's_unpaired_electrons": {"r²SCAN+rVV10": 0.0, "RPBE": 0.0, "PBEsol": 0.0}, "bulk_metal_cohesive_energy_eV": {"r²SCAN+rVV10": 4.44, "RPBE": 3.09, "PBEsol": 4.44}, "clean_slab_in_r²SCAN+rVV10": {"work_function_eV": 5.13}, "other_runs": "Those of the lone adatom, the clean slab and the other references are in this pair's record of two atoms, and each smaller cluster's in its own.", "notes_on_the_results": {"doubts": ["With 4 Pd a learned potential gave a lower structure that came too near its periodic image, such as an endless chain, so a larger cell may hold a lower and longer shape.", "With 3 and 4 Pd a reacted structure lies lower in r²SCAN+rVV10, so the intact ones that the energies use are only metastable."]}, "run_times": ["relaxations with a learned potential, and not DFT, 5 runs (76 atoms): 1 to 21 s each on one shared H100.", "search for a cluster's structures on the learned potential PET-MAD-S v1.6.0 (76 atoms): 600 s on 8 vCPUs (AMD EPYC).", "search for a cluster's structures on the learned potential PET-OMat-S v1.0.0 (76 atoms): 354 s on 8 vCPUs (Intel Xeon).", "r²SCAN+rVV10 points of a first look at a cluster, in the DFT code, 8 runs (76 atoms): 10 to 14 s each on one H100.", "r²SCAN+rVV10 points of a first look at a cluster (first steps chosen on PET-OMat-S v1.0.0, corrected to them), in the DFT code, 7 runs (76 atoms): 16 to 20 s each on one H100.", "r²SCAN+rVV10 points of a first look at a cluster (first steps chosen on PET-MAD-S v1.6.0, corrected to them), in the DFT code, 6 runs (76 atoms): 18 to 31 s each on one H100.", "r²SCAN+rVV10 points that relax a cluster (first steps chosen on PET-MAD-S v1.6.0, corrected to them), in the DFT code (76 atoms): 30 s on one H100.", "r²SCAN+rVV10 points that relax a cluster (first steps chosen on PET-OMat-S v1.0.0, corrected to them), in the DFT code (76 atoms): 21 s on one H100.", "r²SCAN+rVV10 points that relax a cluster, with the search for lower states, in the DFT code, 3 runs (76 atoms): 49 to 54 s each on one H100.", "r²SCAN+rVV10 points that relax a cluster, with the search for lower states (first steps chosen on PET-MAD-S v1.6.0, corrected to them), in the DFT code (76 atoms): 69 s on one H100.", "RPBE points that relax a cluster, with the search for lower states, in the DFT code, 2 runs (76 atoms): 33 to 62 s each on one H100.", "PBEsol points that relax a cluster, with the search for lower states, in the DFT code, 2 runs (76 atoms): 37 s each on one H100.", "r²SCAN+rVV10 single points of a cluster lifted off its slab, with the search for lower states, in the DFT code, 2 runs (4 atoms): 11 to 14 s each on one H100."]}